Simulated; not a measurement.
{"property": "nucleation of a metal on a surface: a small cluster, flat against heaped", "metal": "Al", "atoms": 5, "substrate": "α-cristobalite SiO₂(101) with 4.9 single silanols per nm²", "series": ["Al clusters on α-cristobalite SiO₂(101) with 4.9 single silanols per nm², by the number of atoms", "Clusters of 5 atoms on α-cristobalite SiO₂(101) with 4.9 single silanols per nm², by the metal", "Clusters of 5 Al atoms, by the substrate"], "slab": "The slab was cut from the bulk crystal, with two sheets of tetrahedra. Its lowest layers are held at the bulk's places, and their cut bonds are capped with H. Its top was annealed with the learned potential PET-MAD-S 1.6, and r²SCAN+rVV10 then chose among several forms. Its cell has 112 atoms.", "method": "Plane-wave PAW DFT, with a dipole correction, a 2×2 k-mesh and 0.03 eV of Gaussian smearing, from which the energies are extrapolated to none. r²SCAN+rVV10 (cutoff 570 eV) chose the structures. PBEsol (510 eV) and rev-vdW-DF2 (510 eV) relaxed those again wherever they give a value, with no wider search. All are on r²SCAN+rVV10's lattice. In the DFT code each final energy had a search for lower electronic states with collinear spins, which doesn't try every magnetic order. There is no spin–orbit, zero-point or thermal term, and no vibrations were calculated. The free atom is in each method's lowest state, which needn't be the real atom's.", "search": "The learned potentials PET-MAD-S v1.6.0 and PET-OMat-S v1.0.0 (with D3) and a third one relaxed 550 random, grown and altered starts, and any that split or came within 4.3 Å of its periodic image was dropped. r²SCAN+rVV10 at 450 eV on a 1×1 k-mesh shifted off Γ began to relax 20 of their low structures, and went on with 9, of which 5 had the full settings. A potential also chose some of the relaxations' steps, but every structure here ends on DFT's own forces (at most 0.06 eV/Å, or 0.08 in the other relaxed methods).", "definitions": "A cluster is heaped if an atom sits on top of others, or stands over 1.2 Å above one and clearly further from the slab, so an upright one counts. Any other is called flat, and can be tilted, puckered or even three-dimensional. Either may be a saddle. One under which a bond of the slab has parted counts apart, as reacted. Reactions, alloying and defects weren't searched for. But for their difference, the energies are of the lower of flat and heaped, and a positive binding is a gain.", "known_errors": "This method missed our own marks against measurements. In r²SCAN+rVV10, dimers' binding on metals had a median error of 47% (0.09 eV; always guessing the measured median gives 34%), too strong in 6 of 14, with the right sign in 10 of 11 changes over 0.1 eV. Lone atoms' binding, nearly all on metals, had a median error of 26% (0.53 eV; always guessing the measured median gives 15%), too strong in 21 of 26, with the right sign in 48 of 62 changes over 0.1 eV. Whether the flat cluster of six is the lower gave the observed wetting in 50 of 59 pairs, and wrongly said 'wets' in 9 and 'does not wet' in 0, while guessing that metals alone are wetted gets 50. No nitride, silica or passivated face was among these. A search of twice the effort from another seed, on 25 random pairs of this sort, ended over 0.1 eV lower for 8 of 129 structures and as much higher for 1 (by at most 1.2 eV, or 11% of that one's binding against free atoms). It found 6 forms that the first hadn't, and missed 3. With a denser mesh (and a metal one layer thicker) or a wider sheet, the binding per atom of 12 clusters of four against free atoms moved by at most 0.09 eV (2%). Heaped less flat moved by at most 0.11 eV (10% of its mean size), but for one case whose new search missed the lowest heap, by 2.0 eV.", "doubts": ["Some of these results are doubtful; see the notes after them."], "energies_eV": {"heaped less flat, for the whole cluster (positive if flat is lower)": {"r²SCAN+rVV10": -0.06, "PBEsol": -0.2, "rev-vdW-DF2": -0.18}, "binding per atom, against lone adatoms": {"r²SCAN+rVV10": 1.38, "PBEsol": 1.37, "rev-vdW-DF2": 1.21}, "binding of the last atom, against a lone adatom": {"r²SCAN+rVV10": 2.09, "PBEsol": 2.08, "rev-vdW-DF2": 1.85}, "energy per atom over the bulk metal": {"r²SCAN+rVV10": 1.64, "PBEsol": 1.64, "rev-vdW-DF2": 1.44}, "binding per atom, against free atoms": {"r²SCAN+rVV10": 2.1, "PBEsol": 2.17, "rev-vdW-DF2": 1.91}, "binding against two clusters, of 3 and 2 atoms": {"r²SCAN+rVV10": 2.67, "PBEsol": 2.88, "rev-vdW-DF2": 2.46}}, "agreement_on_the_sign": {"heaped less flat, for the whole cluster (positive if flat is lower)": "all 3 methods agree", "binding per atom, against lone adatoms": "all 3 methods agree"}, "reacted_over_the_lowest_intact_in_r²SCAN+rVV10_eV": -0.31, "structures_in_r²SCAN+rVV10": {"surface_cell_ang": [[12.86, 0.0], [-2.05, 12.69]], "flat": {"shape": "planar", "raised_atoms": 0, "distances_between_neighbours_ang": [2.46, 2.51, 2.52, 2.54, 2.56, 2.69, 2.72], "each_atom's_nearest_in_the_slab_ang": ["H 2.56", "O 3.51", "O 2.03", "H 2.90", "O 2.04"], "heights_over_the_clean_slab's_highest_atom_but_H_ang": [2.28, 1.92, 1.91, 1.95, 1.6], "largest_move_of_a_slab_atom_but_H_ang": 0.42, "atoms'_Hirshfeld_moments_muB": [-0.1, 0.0, 0.6, -0.1, 0.5], "moment_of_the_cell_muB": 1.0, "highest_filled_and_lowest_empty_level_on_the_mesh_from_the_vacuum_eV": [-4.46, -3.31], "binding_within_the_cluster_lifted_off_and_frozen_eV": 9.24, "binding_of_that_frozen_cluster_to_the_slab_eV": 1.2, "distance_to_its_periodic_image_ang": 8.4, "atoms_from_its_middle_ang": ["Al -1.56 -0.89 0.35", "Al 1.03 -0.22 -0.01", "Al 0.28 -2.63 -0.02", "Al -1.08 1.50 0.02", "Al 1.33 2.24 -0.33"], "nearest_slab_atoms_ang": ["O 0.06 -3.27 -1.94", "O 2.03 2.86 -2.14", "H 2.97 3.13 -2.01", "H -3.37 0.15 -1.13", "H 0.05 -4.25 -2.05", "H -3.10 -2.94 -1.76", "Si 0.15 -2.41 -3.37", "Si 1.71 2.32 -3.70"]}, "heaped": {"shape": "three-dimensional", "raised_atoms": 2, "distances_between_neighbours_ang": [2.45, 2.5, 2.54, 2.56, 2.59, 2.83, 2.94, 3.08], "each_atom's_nearest_in_the_slab_ang": ["H 2.89", "H 2.91, H 3.02", "O 4.09", "H 2.88, H 2.97, O 3.26", "O 1.92"], "heights_over_the_clean_slab's_highest_atom_but_H_ang": [2.24, 2.67, 3.6, 1.68, 1.28], "largest_move_of_a_slab_atom_but_H_ang": 0.38, "bader_charge_e": 0.28, "atoms'_Hirshfeld_moments_muB": [0.0, 0.3, 0.4, 0.0, 0.2], "moment_of_the_cell_muB": 1.0, "highest_filled_and_lowest_empty_level_on_the_mesh_from_the_vacuum_eV": [-4.56, -3.7], "binding_within_the_cluster_lifted_off_and_frozen_eV": 9.09, "binding_of_that_frozen_cluster_to_the_slab_eV": 1.41, "distance_to_its_periodic_image_ang": 9.4, "atoms_from_its_middle_ang": ["Al -0.54 -1.82 -0.06", "Al -0.06 1.86 0.38", "Al 1.25 -0.60 1.30", "Al -1.85 0.35 -0.61", "Al 1.20 0.20 -1.01"], "nearest_slab_atoms_ang": ["O 2.34 0.18 -2.56", "H 3.30 0.32 -2.37", "H -1.61 2.94 -1.84", "H -3.01 -2.24 -1.48", "H 1.19 3.43 -1.87", "O -2.07 -0.86 -3.63", "Si 2.02 -0.38 -4.13"]}, "reacted": {"shape": "three-dimensional", "distances_between_neighbours_ang": [2.44, 2.54, 2.55, 2.58, 2.69, 2.7, 2.77, 3.07], "each_atom's_nearest_in_the_slab_ang": ["H 3.65", "O 1.88, O 2.00", "O 1.74", "Si 3.12, O 3.26, H 3.31, H 3.54", "O 3.97"], "heights_over_the_clean_slab's_highest_atom_but_H_ang": [1.82, 0.96, 0.3, 1.92, 3.31], "slab_bonds_parted": {"O–Si": 1}, "largest_move_of_a_slab_atom_but_H_ang": 1.58, "atoms'_Hirshfeld_moments_muB": [0.4, 0.0, 0.1, 0.4, 0.1], "moment_of_the_cell_muB": 1.0, "highest_filled_and_lowest_empty_level_on_the_mesh_from_the_vacuum_eV": [-4.43, -3.39], "distance_to_its_periodic_image_ang": 9.8, "atoms_from_its_middle_ang": ["Al 1.38 -0.17 0.16", "Al -0.64 -1.73 -0.70", "Al 0.80 1.83 -1.36", "Al -1.05 1.16 0.25", "Al -0.49 -1.09 1.65"], "nearest_slab_atoms_ang": ["O 1.20 2.79 -2.75", "O -1.47 -0.94 -2.20", "O 0.03 -3.17 -1.90", "Si -0.74 0.55 -2.79", "H 0.98 -3.30 -1.68", "H -2.17 -1.38 -2.76", "Si 2.14 3.11 -3.98", "H -3.65 0.59 -1.72"]}}, "lone_adatom": {"binding_against_the_free_atom_eV": {"r²SCAN+rVV10": 0.72, "PBEsol": 0.8, "rev-vdW-DF2": 0.7}, "in_r²SCAN+rVV10": {"each_atom's_nearest_in_the_slab_ang": ["O 2.20"], "heights_over_the_clean_slab's_highest_atom_but_H_ang": [1.43], "largest_move_of_a_slab_atom_but_H_ang": 0.23, "bader_charge_e": 0.23, "atoms'_Hirshfeld_moments_muB": [0.7], "moment_of_the_cell_muB": 1.0, "highest_filled_and_lowest_empty_level_on_the_mesh_from_the_vacuum_eV": [-3.32, -1.91]}}, "free_atom's_unpaired_electrons": {"r²SCAN+rVV10": 1.0, "PBEsol": 1.0, "rev-vdW-DF2": 1.0, "HSE06+D3(BJ)": 1.0}, "bulk_metal_cohesive_energy_eV": {"r²SCAN+rVV10": 3.74, "PBEsol": 3.81, "rev-vdW-DF2": 3.35}, "clean_slab_in_r²SCAN+rVV10": {"band_edges_from_the_vacuum_on_a_2x2_mesh_through_Gamma_eV": [-8.31, -1.59]}, "other_runs": "Those of the lone adatom, the clean slab and the other references are in this pair's record of two atoms, and each smaller cluster's in its own.", "notes_on_the_results": {"doubts": ["Under the flat cluster of 4, a slab atom over 4.5 Å away moved by 1.3 Å, so its energy may include a change of the surface itself.", "Under the flat cluster, a slab atom over 4.5 Å away moved by 1.5 Å, so its energy may include a change of the surface itself.", "With 3, 4 and 5 Al a reacted structure lies lower in r²SCAN+rVV10, so the intact ones that the energies use are only metastable."]}, "run_times": ["relaxations with a learned potential, and not DFT, 5 runs (117 atoms): 1 to 34 s each on one shared H100.", "search for a cluster's structures on the learned potential PET-MAD-S v1.6.0 (117 atoms): 1,001 s on 8 vCPUs (Intel Xeon).", "search for a cluster's structures on the learned potential PET-OMat-S v1.0.0 (117 atoms): 1,091 s on 8 vCPUs (Intel Xeon).", "r²SCAN+rVV10 points of a first look at a cluster, in the DFT code, 10 runs (117 atoms): 81 to 296 s each on 8 vCPUs (AMD EPYC, Intel Xeon).", "r²SCAN+rVV10 points of a first look at a cluster (first steps chosen on PET-MAD-S v1.6.0, corrected to them), in the DFT code, 5 runs (117 atoms): 114 to 352 s each on 8 vCPUs (AMD EPYC, AMD EPYC 9755, Intel Xeon).", "r²SCAN+rVV10 points of a first look at a cluster (first steps chosen on PET-OMat-S v1.0.0, corrected to them), in the DFT code, 5 runs (117 atoms): 156 to 309 s each on 8 vCPUs (AMD EPYC, AMD EPYC 9755, Intel Xeon).", "r²SCAN+rVV10 points that relax a cluster, in the DFT code, 9 runs (117 atoms): 118 to 281 s each on 8 vCPUs (AMD EPYC, AMD EPYC 9755, Intel Xeon).", "r²SCAN+rVV10 points that relax a cluster, with the search for lower states, in the DFT code, 5 runs (117 atoms): 248 to 1,173 s each on 16 vCPUs (AMD EPYC, Intel Xeon).", "PBEsol points that relax a cluster, with the search for lower states, in the DFT code, 2 runs (117 atoms): 288 to 406 s each on 16 vCPUs (AMD EPYC, Intel Xeon).", "rev-vdW-DF2 points that relax a cluster, with the search for lower states, in the DFT code, 2 runs (117 atoms): 277 to 350 s each on 16 vCPUs (AMD EPYC).", "r²SCAN+rVV10 single points of a cluster lifted off its slab, with the search for lower states, in the DFT code, 2 runs (5 atoms): 53 to 90 s each on 8 vCPUs (AMD EPYC)."]}